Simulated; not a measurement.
{"material": "Cmc2₁ Gd₃GaO₆(110) on C2/c Ta₂O₅(100)", "family": "junctions of semiconductors and insulators", "design": {"substrate": "Ta2O5", "film": "Gd3GaO6", "fit": 1}, "method": "One abrupt interface between two stoichiometric slabs in vacuum, at 0 K, with the film strained to the substrate. Indices are on the axes of each space group's standard setting. Each crystal was relaxed beforehand in r²SCAN+rVV10 in VASP. The learned potential PET-MAD ranked its faces and endings, and with D3 chose the arrangement, and but for magnetic metals and some other magnets set the film's thinning and inner displacements and each slab's far face, which DFT holds as they are. r²SCAN+rVV10 in our DFT code (PAW, 480 eV, dipole correction) relaxed up to 6 Å on each side of the interface, and the same atoms of each slab alone, for up to three pairs of endings. The values are those of the pair with the highest work of separation less the cost of its two cuts, which is the potential's less what the bare slabs gain in DFT. Band edges are those of the unstrained bulk crystals in HSE06, plus any spin–orbit shift from r²SCAN in VASP, lined up by the atoms' potentials in each slab's middle, and followed to the interface along any field there.", "check_against_measurements": {"summary": "The valence offsets were compared with published measurements on 103 pairs, whatever face was measured, and the conduction offsets on 40, many of them derived from measured gaps. They were 0.91 and 0.93 eV off (root mean square). Half of the valence offsets were within 0.38 eV, but 19 missed by over 1 eV, and the worst by 3.9 eV. Sorted afterwards, those with a face that is said to be made neutral by a partly filled plane, or with a warning of a field, did no better than predicting no change, and those with a gap of over 6 eV were about 1.2 eV off. The work and the dipole are unchecked. About a fifth of the library was added after this comparison: most of its magnets, ordered alloys and semimetals, every crystal of over 24 atoms, and those with Pr, Nd or a noble gas.", "properties": {"valence offset": {"bar": "missed, with a mean error in a change of 0.92 eV, against a bar of 0.35 and 1.76 for predicting no change", "least_change_taken_as_resolved": "0.95 eV"}, "conduction offset": {"bar": "missed, with a mean error in a change of 0.70 eV, against a bar of 0.35 and 1.42 for predicting no change", "least_change_taken_as_resolved": "0.95 eV"}}}, "known_limit": "Where our DFT code holds a lanthanide's 4f shell in the core, it uses pslibrary's PAW files with an added f projector. That projector was set by agreement with VASP, so a repeat in VASP isn't wholly independent. Our DFT code often warns that a k-mesh, which is shifted off Γ, lacks the crystal's symmetry. For 107 bulk crystals with that warning, the HSE06 gaps were within 0.1 eV of VASP's. Its effect on the slabs is untested.", "warnings": ["The 4f electrons of Gd are held in the core, as for a trivalent atom, by pslibrary's PAW files with an added f projector that was set by agreement with VASP.", "This is the B form of Ta₂O₅, which is made under pressure, and not the form of usual films.", "Nothing tests how far the two crystals would react in time, or whether this interface could be grown. Other faces, endings or oxygen contents can give very different values."], "substrate": {"formula": "Ta2O5", "space_group": "C2/c", "lattice_lengths_A": [12.798, 4.838, 5.511], "face": "(100)", "cells_in_the_ending": 1, "outer_planes_before_relaxing": "O₂, Ta₂ at 0.8 Å, O₂ at 1.2 Å, O₂ at 2.5 Å", "on_the_relaxed_bare_face": "each element's outermost atom lies at a depth of 0.0 Å for O and 0.8 Å for Ta", "hse06_gap_eV": 4.69, "r2scan_rvv10_gap_without_spin_orbit_coupling_eV": 3.68, "spin_orbit_coupling_included": true, "bare_ionisation_energy_eV": 8.86, "bare_electron_affinity_eV": 4.18}, "film": {"formula": "Gd3GaO6", "space_group": "Cmc2_1", "lattice_lengths_A": [8.907, 11.164, 5.448], "face": "(110)", "cells_in_the_ending": 1, "outer_planes_before_relaxing": "O, GdO at 0.4 Å, GaO at 1.2 Å, GdO at 1.9 Å", "on_the_relaxed_bare_face": "each element's outermost atom lies at a depth of 0.0 Å for O, 0.2 Å for Gd and 0.7 Å for Ga", "note": "The lattice lengths are the unstrained crystal's, and the bare levels the strained film's.", "hse06_gap_eV": 5.33, "r2scan_rvv10_gap_without_spin_orbit_coupling_eV": 4.24, "spin_orbit_coupling_included": true, "bare_ionisation_energy_eV": 6.18, "bare_electron_affinity_eV": 0.86}, "fit": "2 cells of Gd₃GaO₆(110) on 3 of Ta₂O₅(100), with [001] along [001], in 80.0 Å² and 246 atoms; the film is strained by +1.6% and +1.1% in the plane and −1.0% along its normal", "values": {"valence_offset_eV": 1.23, "conduction_offset_eV": 1.87, "work_of_separation_J_per_m2": 1.15, "shortest_distance_across_A": 2.01, "interface_dipole_eV": -1.44, "alignment": "staggered (type II), with the lower conduction edge in Ta₂O₅ and the higher valence edge in Gd₃GaO₆"}, "standard_errors": {}, "definitions": {"valence_offset_eV": "The film's valence edge less the substrate's.", "conduction_offset_eV": "The film's conduction edge less the substrate's.", "work_of_separation_J_per_m2": "The energy to part the interface into two relaxed slabs, with the film still strained.", "shortest_distance_across_A": "The shortest distance between an atom of the substrate and one of the film.", "interface_dipole_eV": "How far joining raises the film's levels against the substrate's, from where a common vacuum level puts them."}, "search": ["the learned potential PET-MAD, with D3's dispersion, relaxed 32 placings, and has a work of separation of 1.19 J/m² for this one", "Ta₂O₅ ends, before relaxing and in one cell of its face, in O₂, Ta₂ at 0.8 Å, O₂ at 1.2 Å, O₂ at 2.5 Å", "Gd₃GaO₆ ends, before relaxing and in one cell of its face, in O, GdO at 0.4 Å, GaO at 1.2 Å, GdO at 1.9 Å", "the potential has no spin, and was given Y in place of Gd"], "other_endings": [], "bonding": "shortest distance across 2.01 Å (O–Ta, the film's atom first); contacts within 1.17 times their covalent radii and 0.7 Å of both atoms' shortest: O–Ta 2.5 per nm² at 2.01–2.03 Å, Gd–O 6.3 per nm² at 2.35–3.03 Å", "structure": {"cell_A": [[0.0, 5.511, 0.0], [-14.513, 0.0, 0.0], [0.0, 0.0, 51.84]], "symbols": "O O Ta Ta O O O O O O Ta Ta O O O O Ta Ta O O O O O O Ta Ta O O O O Ta Ta O O O O O O Ta Ta O O O O Ta Ta O O O O O O Ta Ta O O O O Ta Ta O O O O O O Ta Ta O O O O Ta Ta O O O O O O Ta Ta O O O O Ta Ta O O O O O O Ta Ta O O O O Ta Ta O O O O O O Ta Ta O O O O Ta Ta O O O O O O Ta Ta O O O Gd O Ga O Gd O O Gd O O Gd O O Gd O Ga O Gd O O Gd O Ga O Gd O O Gd O O Gd O O Gd O Ga O Gd O O Gd O Ga O Gd O O Gd O O Gd O O Gd O Ga O Gd O O Gd O Ga O Gd O O Gd O O Gd O O Gd O Ga O Gd O O Gd O Ga O Gd O O Gd O O Gd O O Gd O Ga O Gd O O Gd O Ga O Gd O O Gd O O Gd O O Gd O Ga O Gd O", "substrate_atoms": 126, "positions_from_the_learned_potential_A": [[-9.54, 5.14, 6.56], [-4.99, 2.39, 6.56], [-8.6, 3.65, 7.37], [-5.92, 0.89, 7.37], [-7.41, 2.12, 7.38], [-7.12, 4.88, 7.38], [-5.33, 0.99, 9.16], [-9.18, 3.74, 9.17], [-6.98, 2.86, 10.5], [-7.54, 0.11, 10.5], [-6.03, 1.34, 10.9], [-8.48, 4.09, 10.9], [-5.19, 5.05, 11.71], [-9.33, 2.29, 11.71], [-6.91, 1.22, 12.82], [-7.6, 3.98, 12.82], [-6.07, 4.94, 13.63], [-8.44, 2.19, 13.63], [-5.11, 3.41, 14.02], [-9.4, 0.66, 14.02], [-7.72, 2.55, 15.36], [-6.8, 5.3, 15.36], [-9.4, 4.44, 16.71], [-5.11, 1.68, 16.71], [-8.44, 2.91, 17.1], [-6.07, 0.15, 17.1], [-7.6, 1.12, 17.91], [-6.91, 3.88, 17.91], [-9.32, 2.81, 19.02], [-5.19, 0.07, 19.01], [-8.48, 0.98, 19.76], [-6.05, 3.73, 19.75], [-7.54, 4.97, 20.23], [-6.96, 2.21, 20.23], [-5.17, 4.2, 21.42], [-9.34, 1.41, 21.41], [-6.99, 0.55, 22.88], [-7.48, 3.26, 22.87], [-6.03, 4.42, 23.03], [-8.57, 1.62, 23.09], [-5.2, 2.83, 24.03], [-9.28, 0.07, 23.94], [-4.7, 5.14, 6.56], [-0.15, 2.39, 6.56], [-3.76, 3.65, 7.37], [-1.08, 0.89, 7.37], [-2.57, 2.12, 7.38], [-2.28, 4.88, 7.38], [-0.5, 0.99, 9.16], [-4.35, 3.74, 9.17], [-2.14, 2.86, 10.5], [-2.7, 0.11, 10.5], [-1.19, 1.34, 10.9], [-3.64, 4.09, 10.9], [-0.35, 5.05, 11.71], [-4.49, 2.29, 11.71], [-2.07, 1.22, 12.82], [-2.77, 3.98, 12.82], [-1.23, 4.94, 13.63], [-3.61, 2.19, 13.63], [-0.27, 3.41, 14.02], [-4.56, 0.66, 14.02], [-2.88, 2.55, 15.36], [-1.96, 5.3, 15.36], [-4.56, 4.44, 16.71], [-0.27, 1.68, 16.71], [-3.61, 2.91, 17.1], [-1.23, 0.15, 17.1], [-2.77, 1.12, 17.91], [-2.07, 3.88, 17.91], [-4.5, 2.79, 19.01], [-0.35, 0.02, 19.05], [-3.61, 1.0, 19.81], [-1.15, 3.78, 19.96], [-2.69, 5.0, 20.22], [-2.16, 2.25, 20.23], [-0.68, 4.07, 21.77], [-4.26, 1.39, 21.62], [-2.31, 0.28, 23.5], [-2.63, 2.98, 23.65], [-1.22, 4.25, 23.7], [-3.85, 1.49, 23.42], [-0.07, 2.53, 24.21], [-4.88, 0.04, 24.18], [-14.38, 5.14, 6.56], [-9.82, 2.39, 6.56], [-13.44, 3.65, 7.37], [-10.76, 0.89, 7.37], [-12.24, 2.12, 7.38], [-11.96, 4.88, 7.38], [-10.17, 0.99, 9.16], [-14.02, 3.74, 9.17], [-11.81, 2.86, 10.5], [-12.37, 0.11, 10.5], [-10.87, 1.34, 10.9], [-13.32, 4.09, 10.9], [-10.02, 5.05, 11.71], [-14.17, 2.29, 11.71], [-11.75, 1.22, 12.82], [-12.44, 3.98, 12.82], [-10.91, 4.94, 13.63], [-13.28, 2.19, 13.63], [-9.95, 3.41, 14.02], [-14.24, 0.66, 14.02], [-12.55, 2.55, 15.36], [-11.63, 5.3, 15.36], [-14.24, 4.44, 16.71], [-9.95, 1.68, 16.71], [-13.28, 2.91, 17.1], [-10.91, 0.15, 17.1], [-12.44, 1.12, 17.91], [-11.75, 3.88, 17.91], [-14.17, 2.81, 19.06], [-10.02, 0.02, 19.02], [-13.3, 1.0, 19.77], [-10.85, 3.76, 19.94], [-12.38, 4.98, 20.24], [-11.82, 2.22, 20.24], [-10.26, 4.03, 21.69], [-14.06, 1.4, 21.5], [-11.77, 0.34, 23.14], [-12.2, 2.98, 23.62], [-10.7, 4.35, 23.62], [-13.35, 1.43, 23.22], [-9.59, 2.76, 24.22], [-14.06, 5.38, 24.09], [-12.56, 1.51, 45.28], [-0.11, 0.81, 45.01], [-2.11, 1.61, 45.01], [-3.72, 0.83, 44.56], [-3.61, 4.53, 44.24], [-12.67, 3.32, 43.68], [-0.14, 4.61, 43.77], [-14.45, 1.93, 43.23], [-1.93, 3.13, 43.16], [-3.89, 1.84, 42.9], [-12.56, 4.56, 41.82], [-0.1, 0.34, 41.64], [-2.02, 4.6, 41.43], [-1.75, 1.83, 41.18], [-3.63, 0.59, 41.04], [-12.96, 1.68, 40.44], [-12.79, 3.51, 40.31], [-14.3, 4.47, 39.71], [-1.76, 3.31, 39.58], [-4.21, 4.28, 39.23], [-3.44, 1.52, 38.73], [-13.12, 0.59, 38.38], [-0.6, 1.72, 38.26], [-2.11, 0.75, 37.65], [-1.9, 4.43, 37.49], [-3.98, 3.36, 36.93], [-13.14, 4.6, 36.73], [-12.84, 1.85, 36.55], [-0.28, 3.08, 36.25], [-2.37, 1.74, 36.08], [-3.68, 4.51, 34.99], [-13.0, 0.34, 34.82], [-0.44, 4.6, 34.53], [-0.14, 1.84, 34.34], [-2.03, 0.56, 34.14], [-4.07, 1.66, 33.57], [-3.92, 3.51, 33.42], [-12.69, 4.47, 32.82], [-0.15, 3.31, 32.69], [-2.59, 4.28, 32.33], [-1.83, 1.52, 31.84], [-4.25, 0.59, 31.49], [-13.51, 1.72, 31.36], [-0.47, 0.76, 30.78], [-0.28, 4.43, 30.67], [-2.36, 3.36, 30.11], [-4.23, 4.6, 29.94], [-3.98, 1.88, 29.72], [-13.2, 3.17, 29.3], [-0.68, 1.79, 29.24], [-1.94, 4.57, 28.29], [-4.13, 0.37, 28.01], [-13.3, 4.74, 27.64], [-13.15, 1.97, 27.19], [-0.57, 0.63, 27.34], [-2.47, 1.71, 26.88], [-2.37, 3.51, 26.78], [-3.91, 4.35, 26.43], [-13.23, 3.62, 25.74], [-1.05, 4.32, 25.73], [-5.3, 1.51, 45.28], [-7.37, 0.81, 45.01], [-9.36, 1.61, 45.01], [-10.98, 0.83, 44.56], [-10.87, 4.53, 44.24], [-5.41, 3.32, 43.68], [-7.4, 4.61, 43.77], [-7.19, 1.93, 43.23], [-9.19, 3.13, 43.16], [-11.15, 1.84, 42.9], [-5.3, 4.56, 41.82], [-7.36, 0.34, 41.64], [-9.27, 4.6, 41.43], [-9.01, 1.83, 41.18], [-10.89, 0.59, 41.04], [-5.71, 1.68, 40.44], [-5.53, 3.51, 40.31], [-7.04, 4.47, 39.71], [-9.02, 3.31, 39.58], [-11.46, 4.28, 39.23], [-10.69, 1.52, 38.73], [-5.86, 0.59, 38.38], [-7.86, 1.72, 38.26], [-9.37, 0.75, 37.65], [-9.15, 4.43, 37.49], [-11.24, 3.36, 36.93], [-5.89, 4.6, 36.73], [-5.58, 1.85, 36.55], [-7.54, 3.08, 36.25], [-9.62, 1.74, 36.08], [-10.94, 4.51, 34.99], [-5.74, 0.34, 34.82], [-7.69, 4.6, 34.53], [-7.4, 1.84, 34.34], [-9.29, 0.56, 34.14], [-11.33, 1.66, 33.57], [-11.18, 3.51, 33.42], [-5.43, 4.47, 32.82], [-7.41, 3.31, 32.69], [-9.85, 4.28, 32.33], [-9.08, 1.52, 31.84], [-11.5, 0.59, 31.49], [-6.25, 1.72, 31.36], [-7.76, 0.75, 30.8], [-7.61, 4.42, 30.65], [-9.67, 3.36, 29.92], [-11.55, 4.64, 29.85], [-11.31, 1.88, 29.6], [-5.92, 3.09, 29.47], [-8.02, 1.77, 29.28], [-9.52, 4.54, 28.01], [-11.35, 0.46, 27.85], [-6.13, 4.69, 27.99], [-5.87, 1.82, 27.47], [-7.84, 0.49, 27.43], [-9.68, 1.76, 26.91], [-9.47, 3.49, 26.33], [-11.08, 4.4, 25.64], [-5.81, 3.47, 26.16], [-7.83, 4.24, 25.89]], "relaxed_positions_A": [[-9.54, 5.14, 6.56], [-4.99, 2.39, 6.56], [-8.6, 3.65, 7.37], [-5.92, 0.89, 7.37], [-7.41, 2.12, 7.38], [-7.12, 4.88, 7.38], [-5.33, 0.99, 9.16], [-9.18, 3.74, 9.17], [-6.98, 2.86, 10.5], [-7.54, 0.11, 10.5], [-6.03, 1.34, 10.9], [-8.48, 4.09, 10.9], [-5.19, 5.05, 11.71], [-9.33, 2.29, 11.71], [-6.91, 1.22, 12.82], [-7.6, 3.98, 12.82], [-6.07, 4.94, 13.63], [-8.44, 2.19, 13.63], [-5.11, 3.41, 14.02], [-9.4, 0.66, 14.02], [-7.72, 2.55, 15.36], [-6.8, 5.3, 15.36], [-9.4, 4.44, 16.71], [-5.11, 1.68, 16.71], [-8.44, 2.91, 17.1], [-6.07, 0.15, 17.1], [-7.6, 1.12, 17.91], [-6.91, 3.88, 17.91], [-9.31, 2.82, 19.01], [-5.18, 0.07, 19.01], [-8.48, 0.99, 19.76], [-6.04, 3.75, 19.76], [-7.54, 4.98, 20.22], [-6.96, 2.22, 20.22], [-5.17, 4.19, 21.43], [-9.36, 1.41, 21.4], [-6.99, 0.55, 22.88], [-7.48, 3.25, 22.85], [-6.04, 4.41, 23.05], [-8.58, 1.62, 23.07], [-5.2, 2.82, 24.01], [-9.26, 0.05, 23.92], [-4.7, 5.14, 6.56], [-0.15, 2.39, 6.56], [-3.76, 3.65, 7.37], [-1.08, 0.89, 7.37], [-2.57, 2.12, 7.38], [-2.28, 4.88, 7.38], [-0.5, 0.99, 9.16], [-4.35, 3.74, 9.17], [-2.14, 2.86, 10.5], [-2.7, 0.11, 10.5], [-1.19, 1.34, 10.9], [-3.64, 4.09, 10.9], [-0.35, 5.05, 11.71], [-4.49, 2.29, 11.71], [-2.07, 1.22, 12.82], [-2.77, 3.98, 12.82], [-1.23, 4.94, 13.63], [-3.61, 2.19, 13.63], [-0.27, 3.41, 14.02], [-4.56, 0.66, 14.02], [-2.88, 2.55, 15.36], [-1.96, 5.3, 15.36], [-4.56, 4.44, 16.71], [-0.27, 1.68, 16.71], [-3.61, 2.91, 17.1], [-1.23, 0.15, 17.1], [-2.77, 1.12, 17.91], [-2.07, 3.88, 17.91], [-4.5, 2.8, 19.01], [-0.35, 0.03, 19.05], [-3.62, 1.02, 19.82], [-1.14, 3.79, 19.98], [-2.68, 5.01, 20.22], [-2.16, 2.26, 20.22], [-0.66, 4.06, 21.77], [-4.28, 1.39, 21.62], [-2.32, 0.26, 23.47], [-2.63, 2.97, 23.66], [-1.22, 4.25, 23.72], [-3.85, 1.48, 23.43], [-0.07, 2.53, 24.2], [-4.88, 0.04, 24.19], [-14.38, 5.14, 6.56], [-9.82, 2.39, 6.56], [-13.44, 3.65, 7.37], [-10.76, 0.89, 7.37], [-12.24, 2.12, 7.38], [-11.96, 4.88, 7.38], [-10.17, 0.99, 9.16], [-14.02, 3.74, 9.17], [-11.81, 2.86, 10.5], [-12.37, 0.11, 10.5], [-10.87, 1.34, 10.9], [-13.32, 4.09, 10.9], [-10.02, 5.05, 11.71], [-14.17, 2.29, 11.71], [-11.75, 1.22, 12.82], [-12.44, 3.98, 12.82], [-10.91, 4.94, 13.63], [-13.28, 2.19, 13.63], [-9.95, 3.41, 14.02], [-14.24, 0.66, 14.02], [-12.55, 2.55, 15.36], [-11.63, 5.3, 15.36], [-14.24, 4.44, 16.71], [-9.95, 1.68, 16.71], [-13.28, 2.91, 17.1], [-10.91, 0.15, 17.1], [-12.44, 1.12, 17.91], [-11.75, 3.88, 17.91], [-14.17, 2.82, 19.05], [-10.02, 0.03, 19.01], [-13.3, 1.01, 19.78], [-10.84, 3.77, 19.95], [-12.37, 4.99, 20.23], [-11.83, 2.24, 20.24], [-10.25, 4.03, 21.69], [-14.08, 1.39, 21.5], [-11.78, 0.33, 23.15], [-12.19, 2.98, 23.6], [-10.7, 4.34, 23.65], [-13.35, 1.43, 23.21], [-9.59, 2.75, 24.2], [-14.08, 5.38, 24.09], [-12.58, 1.54, 45.41], [-0.13, 0.85, 45.14], [-2.13, 1.65, 45.15], [-3.74, 0.86, 44.69], [-3.63, 4.57, 44.37], [-12.69, 3.35, 43.81], [-0.17, 4.65, 43.91], [-14.47, 1.97, 43.36], [-1.95, 3.17, 43.3], [-3.92, 1.88, 43.04], [-12.58, 4.6, 41.95], [-0.12, 0.38, 41.78], [-2.04, 4.64, 41.56], [-1.77, 1.87, 41.31], [-3.65, 0.63, 41.17], [-12.99, 1.71, 40.57], [-12.81, 3.55, 40.45], [-14.32, 4.5, 39.84], [-1.78, 3.35, 39.72], [-4.23, 4.32, 39.36], [-3.46, 1.55, 38.87], [-13.14, 0.63, 38.51], [-0.63, 1.76, 38.39], [-2.13, 0.79, 37.78], [-1.92, 4.47, 37.63], [-4.01, 3.4, 37.07], [-13.17, 4.64, 36.87], [-12.86, 1.88, 36.68], [-0.31, 3.12, 36.39], [-2.39, 1.78, 36.21], [-3.7, 4.55, 35.12], [-13.02, 0.38, 34.95], [-0.46, 4.64, 34.66], [-0.16, 1.88, 34.48], [-2.06, 0.6, 34.27], [-4.1, 1.7, 33.71], [-3.95, 3.55, 33.55], [-12.71, 4.5, 32.95], [-0.17, 3.35, 32.82], [-2.62, 4.32, 32.47], [-1.85, 1.55, 31.97], [-4.27, 0.63, 31.62], [-13.53, 1.76, 31.5], [-0.5, 0.8, 30.9], [-0.28, 4.49, 30.75], [-2.38, 3.39, 30.23], [-4.24, 4.63, 30.01], [-4.0, 1.91, 29.82], [-13.24, 3.2, 29.39], [-0.72, 1.79, 29.33], [-1.93, 4.55, 28.33], [-4.14, 0.39, 28.09], [-13.3, 4.76, 27.68], [-13.17, 1.99, 27.26], [-0.58, 0.65, 27.4], [-2.51, 1.72, 26.88], [-2.38, 3.52, 26.82], [-3.89, 4.4, 26.43], [-13.22, 3.6, 25.78], [-1.06, 4.31, 25.73], [-5.32, 1.54, 45.41], [-7.39, 0.85, 45.14], [-9.39, 1.65, 45.15], [-11.0, 0.86, 44.69], [-10.89, 4.57, 44.37], [-5.44, 3.35, 43.81], [-7.42, 4.65, 43.91], [-7.21, 1.97, 43.36], [-9.21, 3.17, 43.3], [-11.17, 1.88, 43.04], [-5.32, 4.6, 41.95], [-7.38, 0.38, 41.78], [-9.3, 4.64, 41.56], [-9.03, 1.87, 41.31], [-10.91, 0.63, 41.17], [-5.73, 1.71, 40.57], [-5.56, 3.55, 40.45], [-7.06, 4.5, 39.84], [-9.04, 3.35, 39.72], [-11.49, 4.32, 39.36], [-10.72, 1.55, 38.87], [-5.88, 0.63, 38.51], [-7.88, 1.76, 38.39], [-9.39, 0.79, 37.78], [-9.18, 4.47, 37.63], [-11.26, 3.4, 37.07], [-5.91, 4.64, 36.87], [-5.6, 1.88, 36.68], [-7.56, 3.12, 36.39], [-9.65, 1.78, 36.21], [-10.96, 4.55, 35.12], [-5.77, 0.38, 34.95], [-7.72, 4.64, 34.66], [-7.42, 1.88, 34.48], [-9.31, 0.6, 34.27], [-11.35, 1.7, 33.71], [-11.2, 3.55, 33.55], [-5.45, 4.5, 32.95], [-7.43, 3.35, 32.82], [-9.87, 4.32, 32.47], [-9.11, 1.55, 31.97], [-11.53, 0.63, 31.62], [-6.27, 1.76, 31.5], [-7.78, 0.79, 30.92], [-7.62, 4.48, 30.72], [-9.68, 3.4, 30.07], [-11.57, 4.68, 29.93], [-11.35, 1.92, 29.7], [-5.95, 3.12, 29.56], [-8.06, 1.78, 29.38], [-9.52, 4.55, 28.08], [-11.38, 0.49, 27.96], [-6.12, 4.71, 28.02], [-5.88, 1.85, 27.55], [-7.85, 0.53, 27.5], [-9.71, 1.79, 26.94], [-9.47, 3.52, 26.43], [-11.06, 4.4, 25.64], [-5.8, 3.48, 26.18], [-7.85, 4.25, 25.9]], "largest_force_eV_per_A": 0.069}, "run_times": ["structure search with the learned potential PET-MAD and D3 (246 atoms): 694 s on 16 vCPUs (AMD EPYC).", "r²SCAN+rVV10 potentials and edges of a bulk crystal in our DFT code (14 atoms): 9 s on 16 vCPUs (Intel Xeon).", "HSE06 band edges of a bulk crystal in our DFT code (14 atoms): 10 s on 16 vCPUs (AMD EPYC).", "r²SCAN+rVV10 potentials and edges of a bulk crystal in our DFT code (20 atoms): 8 s on 16 vCPUs (AMD EPYC).", "HSE06 band edges of a bulk crystal in our DFT code (20 atoms): 67 s on 60 vCPUs (AMD EPYC).", "r²SCAN+rVV10 relaxation of a slab in our DFT code, 3 runs (120 to 246 atoms): 1,357 to 9,691 s each on 16 vCPUs (AMD EPYC, Intel Xeon).", "r²SCAN+rVV10 single point of a slab in our DFT code, 2 runs (120 to 246 atoms): 383 to 2,124 s each on 16 vCPUs (AMD EPYC, Intel Xeon).", "r²SCAN+rVV10 relaxation of a slab in our DFT code (126 atoms): 139 s on 16 vCPUs (Intel Xeon).", "r²SCAN+rVV10 single point of a slab in our DFT code (126 atoms): 74 s on 16 vCPUs (Intel Xeon)."]}